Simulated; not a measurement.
{"formula": "MnIr6In5", "space_group": "Cmmm", "property": "magnetocrystalline anisotropy and orbital moments", "method": {"name": "r²SCAN with spin–orbit coupling, in the projected form, by second variation, summed by tetrahedra", "program": "dft", "known_error": "On 20 ferromagnetic metals in our tests, given their measured structures and orders, it had the measured easy direction for 16 and the anisotropy constant within a factor of two for 10, but another order can reverse its sign. r²SCAN has no unique form for spins that can tilt. On 60 random magnets with small cells, in the DFT code but with smearing, older PAW data and coarser k-meshes, the spin–orbit part in its multicollinear form, which we trust less, differed from the projected form's by a median of 21%, and had the other sign for 6. In the projected form, second variation came within 10% of self-consistent runs for 56 of the 58 of those that had both."}, "notes": ["The anisotropy field is 2K/M, the magnetic hardness is √(K/μ₀M²), and the bound on the energy product is for a coercivity as large as that field.", "With so heavy an element, second variation can be a third off a self-consistent result.", "The anisotropy is for 0 K, and includes the dipolar energy. We haven't tested the orbital moments against measurements.", "An element's sites are numbered as they come in the structure.", "The remaining notes are on the crystal's structure and ground state.", "r²SCAN can give a metal moments that are too large, or that the real one lacks, and can choose the wrong order."], "values": {"anisotropy_constant_MJ_per_m3": 0.9, "anisotropy_energy_meV_per_magnetic_atom": 1.1, "easy_axis": "b", "hard_axis": "c", "direction_is_clear_of_the_k_point_error": true, "anisotropy_field_T": 7.8, "magnetic_hardness_parameter": 3.68, "bound_on_the_energy_product_kJ_per_m3": 17, "spin_magnetisation_T": 0.29, "orbital_moments_μB": {"spins along b": {"Mn": 0.042, "Ir1": 0.001, "Ir2": 0.006}, "spins along a": {"Mn": 0.045, "Ir1": 0.009, "Ir2": 0.002}}}, "structure": {"cell": {"a": 4.518, "b": 13.56, "c": 6.4}, "sites": [["Mn", "2a", 0, 0, 0], ["Ir", "4l", 0, 0.5, 0.2476], ["Ir", "8n", 0, 0.1654, 0.2466], ["In", "2d", 0, 0, 0.5], ["In", "4i", 0, 0.3363, 0], ["In", "4j", 0, 0.3328, 0.5]], "relaxed_in": "r²SCAN", "starting_structure": "a guess, made by putting other elements into a known structure and scaling its cell"}, "ground_state": {"method": "r²SCAN", "program": "dft", "energy_above_hull_meV_per_atom": 77, "magnetic_order": "ferromagnetic"}, "notes_on_the_results": {"notes": ["Spin–orbit coupling is added to the collinear state by second variation. In r²SCAN the spin moments within atomic spheres are Mn 4.07, Ir1 0.18, Ir2 0.12 μB.", "The easiest direction is b. Spins along a cost 1.10 meV per magnetic atom more, and along c, the hardest, 1.65. The barrier between the first two is K = 0.90 MJ/m³, to within about 0.05 from the k-points and how they are summed.", "In meV per magnetic atom, the energy along a less that along b is made of +1.16 from spin–orbit coupling in second variation with smearing, −0.03 from removing the smearing and −0.03 from the dipolar fields between the atoms (without a sample's shape). Half the change in each element's spin–orbit energy is Mn −0.06, Ir +1.14, In −0.10. That splits what two elements cause together equally between them, and would add up to the first part if second order were exact.", "Orbital moments are means over a site's atoms, projected on orthogonalised (Löwdin) atomic orbitals, in second variation, and positive where parallel to the atom's spin.", "The dipolar part is summed over the spin density of the run without spin–orbit coupling. It leaves out each atom's field on itself, taking an atom to be all the points that lie nearest to it.", "In its projected form, r²SCAN sees the spin density only along the direction that is being tested, so a tilt of the spins away from that direction has no exchange field.", "The finest k-mesh has 8,100 points. The directions' energies are summed on it by tetrahedra, which have no smearing but converge more slowly with the k-mesh. The density, the spin and orbital moments and the elements' shares have a Gaussian smearing of 0.1 eV. The PAW data and the cutoff, of 627 eV, are the defaults of the DFT code."]}, "run_times": {"this_property": ["r²SCAN single point (12 atoms, 300 k-points, spin-polarised): 89 s on 8 vCPUs (Intel Xeon).", "NumPy and SciPy, dipolar sum over the spin density: 13 s on 8 vCPUs (Intel Xeon).", "r²SCAN single point with force-theorem magnetic anisotropy, continued from the converged state, 2 runs (12 atoms, 300 k-points, spin-polarised): 7.0 min (2,400-point k-mesh for the non-self-consistent bands) and 18 min (8,100-point k-mesh for the non-self-consistent bands) on 8 vCPUs (Intel Xeon).", "Together these used 3.5 vCPU-hours."]}}